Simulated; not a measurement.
{"material": "P-1 In₄Sn₃O₁₂(100) on F-43m ZnS(110)", "family": "junctions of semiconductors and insulators", "design": {"substrate": "ZnS", "film": "In4Sn3O12", "fit": 1}, "method": "One abrupt interface between two stoichiometric slabs in vacuum, at 0 K, with the film strained to the substrate. Indices are on the axes of each space group's standard setting. Each crystal was relaxed beforehand in r²SCAN+rVV10 in VASP. The learned potential PET-MAD ranked its faces and endings, and with D3 chose the arrangement, and but for magnetic metals and some other magnets set the film's thinning and inner displacements and each slab's far face, which DFT holds as they are. r²SCAN+rVV10 in our DFT code (PAW, 480 eV, dipole correction) relaxed up to 6 Å on each side of the interface, and the same atoms of each slab alone, for up to three pairs of endings. The values are those of the pair with the highest work of separation less the cost of its two cuts, which is the potential's less what the bare slabs gain in DFT. Band edges are those of the unstrained bulk crystals in HSE06, plus any spin–orbit shift from r²SCAN in VASP, lined up by the atoms' potentials in each slab's middle, and followed to the interface along any field there.", "check_against_measurements": {"summary": "The valence offsets were compared with published measurements on 103 pairs, whatever face was measured, and the conduction offsets on 40, many of them derived from measured gaps. They were 0.91 and 0.93 eV off (root mean square). Half of the valence offsets were within 0.38 eV, but 19 missed by over 1 eV, and the worst by 3.9 eV. Sorted afterwards, those with a face that is said to be made neutral by a partly filled plane, or with a warning of a field, did no better than predicting no change, and those with a gap of over 6 eV were about 1.2 eV off. The work and the dipole are unchecked. About a fifth of the library was added after this comparison: most of its magnets, ordered alloys and semimetals, every crystal of over 24 atoms, and those with Pr, Nd or a noble gas.", "properties": {"valence offset": {"bar": "missed, with a mean error in a change of 0.92 eV, against a bar of 0.35 and 1.76 for predicting no change", "least_change_taken_as_resolved": "0.95 eV"}, "conduction offset": {"bar": "missed, with a mean error in a change of 0.70 eV, against a bar of 0.35 and 1.42 for predicting no change", "least_change_taken_as_resolved": "0.95 eV"}}}, "known_limit": "Our DFT code often warns that a k-mesh, which is shifted off Γ, lacks the crystal's symmetry. For 107 bulk crystals with that warning, the HSE06 gaps were within 0.1 eV of VASP's. Its effect on the slabs is untested.", "warnings": ["Only those faces of In₄Sn₃O₁₂ that have small cells were tried, so it may have one of lower energy.", "In₄Sn₃O₁₂ is an ordered cell, which stands for a crystal whose mixed atoms are usually disordered.", "Nothing tests how far the two crystals would react in time, or whether this interface could be grown. Other faces, endings or oxygen contents can give very different values."], "caution": "Some of these results are doubtful; see the notes after them.", "substrate": {"formula": "ZnS", "space_group": "F-43m", "lattice_lengths_A": [5.37, 5.37, 5.37], "face": "(110)", "cells_in_the_ending": 1, "outer_planes_before_relaxing": "ZnS, ZnS at 1.9 Å", "on_the_relaxed_bare_face": "each element's outermost atom lies at a depth of 0.0 Å for S and 0.6 Å for Zn", "hse06_gap_eV": 3.4, "r2scan_rvv10_gap_without_spin_orbit_coupling_eV": 2.7, "spin_orbit_coupling_included": true, "bare_ionisation_energy_eV": 6.79, "bare_electron_affinity_eV": 3.39}, "film": {"formula": "In4Sn3O12", "space_group": "P-1", "lattice_lengths_A": [6.178, 6.266, 12.492], "face": "(100)", "cells_in_the_ending": 1, "outer_planes_before_relaxing": "InSnO₄, In₂O₂ at 0.7 Å, SnO₂ at 1.5 Å, InO at 1.9 Å", "on_the_relaxed_bare_face": "each element's outermost atom lies at a depth of 0.0 Å for O, 0.4 Å for In and 0.5 Å for Sn", "note": "The lattice lengths are the unstrained crystal's, and the bare levels the strained film's.", "hse06_gap_eV": 2.78, "r2scan_rvv10_gap_without_spin_orbit_coupling_eV": 1.78, "spin_orbit_coupling_included": true, "bare_ionisation_energy_eV": 8.01, "bare_electron_affinity_eV": 5.23}, "fit": "1 cell of In₄Sn₃O₁₂(100) on 4 of ZnS(110), with [010] along [1-1-2], in 81.6 Å² and 232 atoms; the film is strained by +5.0% and +0.6% in the plane and −2.5% along its normal", "values": {"valence_offset_eV": -1.78, "conduction_offset_eV": -2.41, "work_of_separation_J_per_m2": 0.87, "shortest_distance_across_A": 1.94, "interface_dipole_eV": -0.57, "alignment": "staggered (type II), with the lower conduction edge in In₄Sn₃O₁₂ and the higher valence edge in ZnS"}, "standard_errors": {}, "definitions": {"valence_offset_eV": "The film's valence edge less the substrate's.", "conduction_offset_eV": "The film's conduction edge less the substrate's.", "work_of_separation_J_per_m2": "The energy to part the interface into two relaxed slabs, with the film still strained.", "shortest_distance_across_A": "The shortest distance between an atom of the substrate and one of the film.", "interface_dipole_eV": "How far joining raises the film's levels against the substrate's, from where a common vacuum level puts them."}, "search": ["the learned potential PET-MAD, with D3's dispersion, relaxed 32 placings, and has a work of separation of 0.87 J/m² for this one", "ZnS ends, before relaxing and in one cell of its face, in ZnS, ZnS at 1.9 Å", "In₄Sn₃O₁₂ ends, before relaxing and in one cell of its face, in InSnO₄, In₂O₂ at 0.7 Å, SnO₂ at 1.5 Å, InO at 1.9 Å"], "other_endings": [], "bonding": "shortest distance across 1.94 Å (O–Zn, the film's atom first); contacts within 1.17 times their covalent radii and 0.7 Å of both atoms' shortest: O–Zn 4.9 per nm² at 1.94–2.02 Å, In–S 3.7 per nm² at 2.49–2.78 Å, Sn–S 1.2 per nm² at 2.79 Å", "structure": {"cell_A": [[3.798, 5.37, 0.0], [-11.392, 5.37, 0.0], [0.0, 0.0, 56.0]], "symbols": "Zn S Zn S Zn S Zn S Zn S Zn S Zn S Zn S Zn S Zn S Zn S Zn S Zn S Zn S Zn S Zn S Zn S Zn S Zn S Zn S Zn S Zn S Zn S Zn S Zn S Zn S Zn S Zn S Zn S Zn S Zn S Zn S Zn S Zn S Zn S Zn S Zn S Zn S Zn S Zn S O O O O Sn In O O In In O O Sn In O O O O Sn Sn O O O O In Sn O O In In O O In Sn O O O O O O O O Sn In O O In In O O Sn In O O O O Sn Sn O O O O In Sn O O In In O O In Sn O O O O O O O O Sn In O O In In O O Sn In O O O O Sn Sn O O O O In Sn O O In In O O In Sn O O O O O O O O Sn In O O In In O O Sn In O O O O Sn Sn O O O O In Sn O O In In O O In Sn O O O O", "substrate_atoms": 80, "positions_from_the_learned_potential_A": [[-5.7, 8.44, 7.86], [-7.6, 4.12, 7.29], [-7.59, 5.37, 9.23], [-5.7, 6.71, 9.34], [-5.7, 8.07, 11.24], [-7.59, 9.42, 11.19], [-7.6, 5.37, 13.11], [-5.7, 6.71, 13.11], [-5.7, 8.06, 15.01], [-7.6, 4.03, 15.01], [-7.6, 5.37, 16.91], [-5.7, 6.71, 16.91], [-5.7, 8.06, 18.81], [-7.6, 9.4, 18.81], [-7.66, 5.29, 20.77], [-5.76, 6.62, 20.65], [-5.74, 7.72, 22.7], [-7.57, 9.24, 22.54], [-7.97, 5.08, 24.41], [-5.73, 6.04, 24.3], [-5.7, 3.07, 7.86], [-3.8, 4.12, 7.29], [-3.8, 5.37, 9.23], [-1.9, 6.71, 9.34], [-5.7, 2.7, 11.24], [-7.59, 4.05, 11.19], [-3.8, 5.37, 13.11], [-1.9, 6.71, 13.11], [-5.7, 2.69, 15.01], [-3.8, 4.03, 15.01], [-3.8, 5.37, 16.91], [-1.9, 6.71, 16.91], [-1.9, 8.06, 18.81], [-7.6, 4.03, 18.81], [-3.76, 5.38, 20.73], [-1.88, 6.79, 20.74], [-5.54, 2.86, 22.65], [-7.72, 3.78, 22.58], [-3.52, 6.29, 25.48], [-1.6, 7.32, 24.8], [1.9, 3.07, 7.86], [-7.6, 9.49, 7.29], [-7.59, 10.74, 9.23], [-9.49, 6.71, 9.34], [1.9, 2.7, 11.24], [0.0, 4.05, 11.19], [3.8, 5.37, 13.11], [-9.49, 6.71, 13.11], [1.9, 2.69, 15.01], [-7.6, 9.4, 15.01], [0.0, 0.0, 16.91], [-9.49, 6.71, 16.91], [1.9, 2.69, 18.81], [-0.0, 4.03, 18.81], [-7.57, 10.71, 20.69], [-9.51, 6.72, 20.73], [1.78, 2.77, 22.61], [0.04, 4.28, 22.66], [-0.03, 0.29, 23.86], [-9.57, 6.73, 24.43], [-1.9, 3.07, 7.86], [-0.0, 4.12, 7.29], [0.0, 5.37, 9.23], [-1.9, 1.34, 9.34], [-1.9, 2.7, 11.24], [-3.8, 4.05, 11.19], [-0.0, 5.37, 13.11], [-1.9, 1.34, 13.11], [-1.9, 2.69, 15.01], [-0.0, 4.03, 15.01], [0.0, 5.37, 16.91], [-1.9, 1.34, 16.91], [-1.9, 2.69, 18.81], [-3.8, 4.03, 18.81], [0.02, 5.46, 20.68], [-1.83, 1.37, 20.68], [-1.86, 2.91, 22.45], [-3.69, 4.2, 22.64], [0.14, 5.77, 24.54], [-1.69, 1.65, 24.37], [-1.14, 5.41, 48.57], [-4.26, 3.14, 48.71], [-10.16, 5.66, 48.65], [-6.88, 8.07, 48.53], [-2.71, 4.19, 48.2], [-8.5, 6.75, 48.3], [-6.81, 5.38, 48.07], [-1.11, 2.77, 48.11], [0.41, 4.28, 47.69], [-5.34, 6.91, 47.68], [-3.45, 6.09, 47.5], [2.3, 3.49, 47.39], [-6.96, 9.73, 47.27], [-1.21, 7.17, 47.27], [-5.05, 8.88, 46.71], [0.71, 6.14, 46.66], [-2.75, 3.68, 46.24], [-8.62, 6.34, 46.22], [-1.49, 2.04, 46.23], [-7.24, 4.77, 46.18], [-0.17, 0.49, 46.04], [-5.87, 3.27, 45.93], [-5.64, 6.14, 45.64], [0.15, 3.34, 45.69], [-3.62, 5.34, 45.32], [-9.28, 8.02, 45.34], [-7.33, 8.78, 45.33], [-1.61, 6.23, 45.21], [0.16, 5.34, 44.47], [-5.54, 8.0, 44.43], [-2.1, 1.64, 44.32], [-7.79, 4.23, 44.33], [3.71, 5.34, 43.95], [-2.01, 7.99, 43.94], [1.89, 4.16, 43.86], [-9.75, 6.77, 43.78], [-4.09, 3.95, 43.77], [-3.78, 6.86, 43.76], [-0.79, 3.97, 42.89], [-0.51, 6.89, 42.83], [-6.24, 9.44, 42.81], [-6.44, 6.67, 42.78], [-2.56, 2.86, 42.73], [-8.27, 5.5, 42.71], [-0.53, 1.15, 42.28], [-6.24, 3.76, 42.27], [0.94, 2.83, 42.2], [-4.75, 5.52, 42.11], [-2.94, 4.65, 41.51], [-8.62, 7.44, 41.41], [-6.62, 8.18, 41.26], [-0.89, 5.53, 41.25], [-4.67, 7.43, 40.92], [1.09, 4.59, 40.88], [-2.49, 2.12, 40.79], [-8.23, 4.87, 40.66], [-1.13, 0.57, 40.44], [-6.85, 3.33, 40.38], [-7.34, 9.77, 40.16], [-1.68, 7.15, 40.03], [-5.27, 4.69, 39.94], [0.5, 1.85, 39.91], [-3.29, 3.74, 39.57], [-8.95, 6.47, 39.56], [-6.95, 7.21, 39.41], [-1.24, 4.62, 39.31], [0.57, 3.76, 38.7], [-5.12, 6.45, 38.62], [2.06, 5.52, 38.55], [-3.64, 8.12, 38.54], [-7.3, 9.14, 38.1], [-1.62, 6.41, 38.09], [-9.12, 7.98, 38.04], [-9.32, 5.2, 38.01], [-3.67, 2.39, 37.99], [-3.39, 5.31, 37.93], [-0.4, 2.41, 37.06], [-0.11, 5.34, 37.01], [-5.85, 7.89, 36.99], [-6.05, 5.12, 36.95], [-2.17, 1.31, 36.91], [-7.88, 3.95, 36.89], [-2.05, 7.57, 36.45], [-7.73, 10.34, 36.45], [-10.06, 6.65, 36.38], [-4.36, 3.96, 36.29], [-2.55, 3.1, 35.69], [-8.23, 5.88, 35.58], [-6.23, 6.62, 35.43], [-0.5, 3.98, 35.43], [-4.28, 5.87, 35.09], [1.48, 3.03, 35.05], [1.7, 5.94, 34.96], [-4.04, 8.69, 34.83], [3.06, 4.39, 34.62], [-2.66, 7.15, 34.55], [-6.95, 8.22, 34.33], [-1.29, 5.6, 34.21], [-4.88, 3.13, 34.12], [-10.5, 5.66, 34.08], [-2.89, 2.19, 33.74], [-8.56, 4.91, 33.73], [-6.56, 5.66, 33.58], [-0.85, 3.07, 33.48], [0.96, 2.2, 32.88], [-4.73, 4.89, 32.79], [2.45, 3.96, 32.72], [-3.25, 6.57, 32.71], [-6.91, 7.59, 32.28], [-1.23, 4.86, 32.26], [-8.73, 6.42, 32.22], [-5.13, 9.02, 32.18], [0.52, 6.2, 32.16], [-3.0, 3.76, 32.11], [-0.05, 0.88, 31.19], [0.28, 3.77, 31.15], [-5.44, 6.34, 31.21], [-5.65, 3.57, 31.13], [2.0, 5.11, 31.07], [-3.69, 7.79, 31.1], [-1.68, 6.0, 30.64], [-7.34, 8.9, 30.66], [-9.63, 5.16, 30.56], [-3.99, 2.36, 30.53], [-2.25, 1.48, 29.77], [-7.79, 4.4, 29.75], [-5.84, 5.12, 29.65], [-0.18, 2.38, 29.59], [-3.94, 4.29, 29.24], [-9.47, 6.97, 29.3], [2.09, 4.43, 29.06], [-3.68, 7.2, 29.05], [-7.87, 8.35, 28.82], [-2.43, 5.59, 28.77], [-6.49, 6.78, 28.7], [-0.94, 4.14, 28.52], [-0.97, 6.9, 28.31], [-6.23, 9.66, 28.27], [0.81, 5.69, 27.95], [-4.3, 8.86, 27.89], [-6.12, 4.29, 27.69], [-0.17, 1.75, 27.48], [-9.72, 6.29, 27.19], [-4.46, 3.24, 27.06], [-8.22, 7.84, 26.91], [-2.91, 4.84, 26.71], [-6.54, 6.55, 26.6], [-1.17, 3.3, 26.61], [-8.2, 5.02, 26.4], [-4.64, 7.53, 26.49], [0.23, 4.62, 26.1], [-2.74, 2.14, 26.91]], "relaxed_positions_A": [[-5.7, 8.44, 7.86], [-7.6, 4.12, 7.29], [-7.59, 5.37, 9.23], [-5.7, 6.71, 9.34], [-5.7, 8.07, 11.24], [-7.59, 9.42, 11.19], [-7.6, 5.37, 13.11], [-5.7, 6.71, 13.11], [-5.7, 8.06, 15.01], [-7.6, 4.03, 15.01], [-7.6, 5.37, 16.91], [-5.7, 6.71, 16.91], [-5.7, 8.06, 18.81], [-7.6, 9.4, 18.81], [-7.66, 5.29, 20.76], [-5.75, 6.62, 20.66], [-5.74, 7.74, 22.68], [-7.57, 9.25, 22.56], [-7.97, 5.09, 24.41], [-5.73, 6.05, 24.3], [-5.7, 3.07, 7.86], [-3.8, 4.12, 7.29], [-3.8, 5.37, 9.23], [-1.9, 6.71, 9.34], [-5.7, 2.7, 11.24], [-7.59, 4.05, 11.19], [-3.8, 5.37, 13.11], [-1.9, 6.71, 13.11], [-5.7, 2.69, 15.01], [-3.8, 4.03, 15.01], [-3.8, 5.37, 16.91], [-1.9, 6.71, 16.91], [-1.9, 8.06, 18.81], [-7.6, 4.03, 18.81], [-3.76, 5.38, 20.72], [-1.88, 6.8, 20.76], [-5.53, 2.87, 22.64], [-7.71, 3.79, 22.59], [-3.55, 6.28, 25.46], [-1.6, 7.31, 24.82], [1.9, 3.07, 7.86], [-7.6, 9.49, 7.29], [-7.59, 10.74, 9.23], [-9.49, 6.71, 9.34], [1.9, 2.7, 11.24], [0.0, 4.05, 11.19], [3.8, 5.37, 13.11], [-9.49, 6.71, 13.11], [1.9, 2.69, 15.01], [-7.6, 9.4, 15.01], [0.0, 0.0, 16.91], [-9.49, 6.71, 16.91], [1.9, 2.69, 18.81], [0.0, 4.03, 18.81], [-7.57, 10.71, 20.68], [-9.51, 6.72, 20.73], [1.79, 2.78, 22.59], [0.05, 4.28, 22.66], [-0.03, 0.29, 23.87], [-9.57, 6.74, 24.45], [-1.9, 3.07, 7.86], [-0.0, 4.12, 7.29], [0.0, 5.37, 9.23], [-1.9, 1.34, 9.34], [-1.9, 2.7, 11.24], [-3.8, 4.05, 11.19], [0.0, 5.37, 13.11], [-1.9, 1.34, 13.11], [-1.9, 2.69, 15.01], [0.0, 4.03, 15.01], [0.0, 5.37, 16.91], [-1.9, 1.34, 16.91], [-1.9, 2.69, 18.81], [-3.8, 4.03, 18.81], [0.01, 5.47, 20.66], [-1.83, 1.37, 20.69], [-1.86, 2.92, 22.43], [-3.68, 4.21, 22.65], [0.15, 5.75, 24.53], [-1.69, 1.67, 24.38], [-1.14, 5.4, 48.56], [-4.26, 3.13, 48.7], [-10.17, 5.65, 48.64], [-6.88, 8.06, 48.52], [-2.72, 4.18, 48.19], [-8.5, 6.74, 48.3], [-6.81, 5.36, 48.06], [-1.12, 2.76, 48.1], [0.4, 4.27, 47.68], [-5.35, 6.9, 47.67], [-3.45, 6.08, 47.49], [2.3, 3.48, 47.38], [-6.97, 9.72, 47.26], [-1.21, 7.16, 47.26], [-5.06, 8.86, 46.71], [0.71, 6.13, 46.65], [-2.75, 3.67, 46.23], [-8.62, 6.33, 46.21], [-1.49, 2.02, 46.22], [-7.25, 4.76, 46.18], [-0.18, 0.48, 46.03], [-5.88, 3.26, 45.92], [-5.65, 6.13, 45.63], [0.14, 3.33, 45.69], [-3.63, 5.33, 45.31], [-9.28, 8.01, 45.33], [-7.34, 8.77, 45.32], [-1.61, 6.21, 45.2], [0.16, 5.33, 44.46], [-5.54, 7.99, 44.42], [-2.1, 1.63, 44.31], [-7.8, 4.21, 44.32], [3.7, 5.32, 43.94], [-2.02, 7.98, 43.93], [1.89, 4.15, 43.85], [-9.75, 6.76, 43.77], [-4.1, 3.94, 43.76], [-3.79, 6.85, 43.75], [-0.8, 3.95, 42.88], [-0.51, 6.88, 42.82], [-6.25, 9.43, 42.8], [-6.45, 6.66, 42.77], [-2.57, 2.85, 42.72], [-8.27, 5.49, 42.7], [-0.54, 1.14, 42.27], [-6.25, 3.74, 42.27], [0.94, 2.82, 42.19], [-4.75, 5.5, 42.11], [-2.94, 4.64, 41.5], [-8.62, 7.42, 41.4], [-6.63, 8.16, 41.25], [-0.9, 5.52, 41.24], [-4.68, 7.41, 40.91], [1.08, 4.58, 40.87], [-2.5, 2.11, 40.78], [-8.23, 4.86, 40.65], [-1.13, 0.56, 40.43], [-6.85, 3.32, 40.37], [-7.35, 9.76, 40.15], [-1.69, 7.14, 40.02], [-5.27, 4.68, 39.93], [0.49, 1.84, 39.9], [-3.29, 3.73, 39.56], [-8.95, 6.46, 39.55], [-6.96, 7.2, 39.4], [-1.24, 4.61, 39.3], [0.57, 3.74, 38.7], [-5.13, 6.43, 38.61], [2.05, 5.5, 38.54], [-3.65, 8.11, 38.53], [-7.31, 9.13, 38.09], [-1.62, 6.4, 38.08], [-9.13, 7.96, 38.03], [-9.33, 5.19, 38.0], [-3.68, 2.37, 37.98], [-3.39, 5.3, 37.92], [-0.41, 2.4, 37.05], [-0.12, 5.32, 37.0], [-5.86, 7.88, 36.98], [-6.06, 5.11, 36.94], [-2.18, 1.3, 36.9], [-7.88, 3.94, 36.88], [-2.06, 7.56, 36.44], [-7.74, 10.33, 36.44], [-10.06, 6.64, 36.37], [-4.36, 3.95, 36.28], [-2.55, 3.08, 35.68], [-8.23, 5.87, 35.57], [-6.24, 6.61, 35.43], [-0.51, 3.97, 35.42], [-4.28, 5.86, 35.08], [1.48, 3.02, 35.04], [1.69, 5.93, 34.95], [-4.04, 8.68, 34.83], [3.06, 4.38, 34.61], [-2.66, 7.13, 34.54], [-6.95, 8.2, 34.32], [-1.3, 5.59, 34.2], [-4.88, 3.12, 34.11], [-10.51, 5.65, 34.08], [-2.9, 2.17, 33.73], [-8.56, 4.9, 33.73], [-6.57, 5.65, 33.58], [-0.85, 3.06, 33.48], [0.96, 2.19, 32.87], [-4.74, 4.88, 32.78], [2.45, 3.95, 32.71], [-3.26, 6.56, 32.7], [-6.92, 7.58, 32.27], [-1.23, 4.85, 32.26], [-8.74, 6.41, 32.21], [-5.14, 9.01, 32.17], [0.51, 6.19, 32.15], [-3.0, 3.74, 32.1], [-0.05, 0.87, 31.2], [0.28, 3.76, 31.15], [-5.45, 6.33, 31.21], [-5.66, 3.56, 31.13], [2.0, 5.1, 31.06], [-3.69, 7.78, 31.09], [-1.69, 5.99, 30.64], [-7.35, 8.89, 30.67], [-9.64, 5.15, 30.54], [-4.01, 2.36, 30.5], [-2.25, 1.47, 29.78], [-7.79, 4.39, 29.76], [-5.83, 5.11, 29.64], [-0.19, 2.37, 29.59], [-3.94, 4.3, 29.26], [-9.47, 6.97, 29.3], [2.09, 4.42, 29.07], [-3.69, 7.19, 29.05], [-7.87, 8.34, 28.83], [-2.44, 5.58, 28.75], [-6.51, 6.77, 28.7], [-0.95, 4.13, 28.51], [-0.97, 6.9, 28.32], [-6.23, 9.65, 28.28], [0.81, 5.68, 27.95], [-4.29, 8.87, 27.89], [-6.11, 4.26, 27.71], [-0.17, 1.75, 27.49], [-9.72, 6.29, 27.18], [-4.47, 3.22, 27.02], [-8.22, 7.86, 26.92], [-2.93, 4.84, 26.71], [-6.54, 6.57, 26.59], [-1.18, 3.29, 26.6], [-8.19, 5.03, 26.42], [-4.64, 7.53, 26.5], [0.22, 4.62, 26.11], [-2.74, 2.14, 26.94]], "largest_force_eV_per_A": 0.065}, "notes_on_the_results": {"warnings": ["The joined cell has rearranged, moving an atom of Zn in ZnS by 1.3 Å, and another search could end elsewhere."]}, "run_times": ["structure search with the learned potential PET-MAD and D3 (232 atoms): 948 s on 16 vCPUs (AMD EPYC).", "r²SCAN+rVV10 potentials and edges of a bulk crystal in our DFT code, 2 runs (2 to 38 atoms): 4 to 14 s each on 16 vCPUs (AMD EPYC).", "HSE06 band edges of a bulk crystal in our DFT code (2 atoms): 9 s on 16 vCPUs (Intel Xeon).", "HSE06 band edges of a bulk crystal in our DFT code (38 atoms): 17 s on 60 vCPUs (AMD EPYC).", "r²SCAN+rVV10 relaxation of a slab in our DFT code, 3 runs (80 to 232 atoms): 52 to 1,086 s each on 16 vCPUs (Intel Xeon).", "r²SCAN+rVV10 single point of a slab in our DFT code, 3 runs (80 to 232 atoms): 46 to 795 s each on 16 vCPUs (Intel Xeon)."]}